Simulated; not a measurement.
{"material": "F-43m ScNiSb(110) on I4₁/amd TiO₂(101)", "family": "junctions of semiconductors and insulators", "design": {"substrate": "TiO2 I4_1/amd", "film": "ScNiSb", "fit": 1}, "method": "One abrupt interface between two stoichiometric slabs in vacuum, at 0 K, with the film strained to the substrate. Indices are on the axes of each space group's standard setting. Each crystal was relaxed beforehand in r²SCAN+rVV10 in VASP. The learned potential PET-MAD ranked its faces and endings, and with D3 chose the arrangement, and but for magnetic metals and some other magnets set the film's thinning and inner displacements and each slab's far face, which DFT holds as they are. r²SCAN+rVV10 in our DFT code (PAW, 480 eV, dipole correction) relaxed up to 6 Å on each side of the interface, and the same atoms of each slab alone, for up to three pairs of endings. The values are those of the pair with the highest work of separation less the cost of its two cuts, which is the potential's less what the bare slabs gain in DFT. Band edges are those of the unstrained bulk crystals in HSE06, plus any spin–orbit shift from r²SCAN in VASP, lined up by the atoms' potentials in each slab's middle, and followed to the interface along any field there.", "check_against_measurements": {"summary": "The valence offsets were compared with published measurements on 103 pairs, whatever face was measured, and the conduction offsets on 40, many of them derived from measured gaps. They were 0.91 and 0.93 eV off (root mean square). Half of the valence offsets were within 0.38 eV, but 19 missed by over 1 eV, and the worst by 3.9 eV. Sorted afterwards, those with a face that is said to be made neutral by a partly filled plane, or with a warning of a field, did no better than predicting no change, and those with a gap of over 6 eV were about 1.2 eV off. The work and the dipole are unchecked. About a fifth of the library was added after this comparison: most of its magnets, ordered alloys and semimetals, every crystal of over 24 atoms, and those with Pr, Nd or a noble gas.", "properties": {"valence offset": {"bar": "missed, with a mean error in a change of 0.92 eV, against a bar of 0.35 and 1.76 for predicting no change", "least_change_taken_as_resolved": "0.95 eV"}, "conduction offset": {"bar": "missed, with a mean error in a change of 0.70 eV, against a bar of 0.35 and 1.42 for predicting no change", "least_change_taken_as_resolved": "0.95 eV"}}}, "known_limit": "Our DFT code often warns that a k-mesh, which is shifted off Γ, lacks the crystal's symmetry. For 107 bulk crystals with that warning, the HSE06 gaps were within 0.1 eV of VASP's. Its effect on the slabs is untested.", "warnings": ["Nothing tests how far the two crystals would react in time, or whether this interface could be grown. Other faces, endings or oxygen contents can give very different values."], "caution": "Some of these results are doubtful; see the notes after them.", "substrate": {"formula": "TiO2", "space_group": "I4_1/amd", "lattice_lengths_A": [3.785, 3.785, 9.516], "face": "(101)", "cells_in_the_ending": 1, "outer_planes_before_relaxing": "O, TiO at 0.8 Å, TiO at 1.5 Å, O at 2.3 Å", "on_the_relaxed_bare_face": "each element's outermost atom lies at a depth of 0.0 Å for O and 0.8 Å for Ti", "hse06_gap_eV": 3.59, "r2scan_rvv10_gap_without_spin_orbit_coupling_eV": 2.48, "spin_orbit_coupling_included": false, "bare_ionisation_energy_eV": 8.53, "bare_electron_affinity_eV": 4.94}, "film": {"formula": "ScNiSb", "space_group": "F-43m", "lattice_lengths_A": [6.066, 6.066, 6.066], "face": "(110)", "cells_in_the_ending": 1, "outer_planes_before_relaxing": "ScNiSb, ScNiSb at 2.1 Å", "on_the_relaxed_bare_face": "each element's outermost atom lies at a depth of 0.0 Å for Sb, 0.2 Å for Sc and 0.3 Å for Ni", "note": "The lattice lengths are the unstrained crystal's, and the bare levels the strained film's.", "hse06_gap_eV": 0.36, "r2scan_rvv10_gap_without_spin_orbit_coupling_eV": 0.35, "spin_orbit_coupling_included": true, "bare_ionisation_energy_eV": 4.0, "bare_electron_affinity_eV": 3.64}, "fit": "3 cells of ScNiSb(110) on 4 of TiO₂(101), with [1-1-2] along [010], in 77.5 Å² and 243 atoms; the film is strained by +1.9% and −2.5% in the plane and +0.3% along its normal", "values": {"valence_offset_eV": 3.49, "conduction_offset_eV": 0.26, "work_of_separation_J_per_m2": 1.37, "shortest_distance_across_A": 1.96, "interface_dipole_eV": -1.04, "alignment": "staggered (type II), with the lower conduction edge in TiO₂ and the higher valence edge in ScNiSb"}, "standard_errors": {"valence_offset_eV": 0.2, "conduction_offset_eV": 0.2, "interface_dipole_eV": 0.2}, "definitions": {"valence_offset_eV": "The film's valence edge less the substrate's.", "conduction_offset_eV": "The film's conduction edge less the substrate's.", "work_of_separation_J_per_m2": "The energy to part the interface into two relaxed slabs, with the film still strained.", "shortest_distance_across_A": "The shortest distance between an atom of the substrate and one of the film.", "interface_dipole_eV": "How far joining raises the film's levels against the substrate's, from where a common vacuum level puts them.", "standard_errors": "Rough allowances for tied endings, a field in a slab, charge in r²SCAN's bands or a semimetal's gap on the k-mesh. They aren't statistical, and leave out the method's own error."}, "search": ["the learned potential PET-MAD, with D3's dispersion, relaxed 32 placings, and has a work of separation of 1.44 J/m² for this one", "TiO₂ ends, before relaxing and in one cell of its face, in O, TiO at 0.8 Å, TiO at 1.5 Å, O at 2.3 Å", "ScNiSb ends, before relaxing and in one cell of its face, in ScNiSb, ScNiSb at 2.1 Å"], "other_endings": [], "bonding": "shortest distance across 1.96 Å (Sc–O, the film's atom first); contacts within 1.17 times their covalent radii and 0.7 Å of both atoms' shortest: Sc–O 6.4 per nm² at 1.96–2.30 Å, Ni–O 2.6 per nm² at 1.97–2.03 Å, Sb–O 1.3 per nm² at 2.16 Å, Ni–Ti 2.6 per nm² at 2.56–2.72 Å, Sb–Ti 2.6 per nm² at 2.91–3.04 Å", "structure": {"cell_A": [[-7.571, 0.0, 0.0], [0.0, -10.242, 0.0], [0.0, 0.0, 57.6]], "symbols": "O Ti O O Ti O O Ti O O Ti O O Ti O O Ti O O Ti O O Ti O O Ti O O Ti O O Ti O O Ti O O Ti O O Ti O O Ti O O Ti O O Ti O O Ti O O Ti O O Ti O O Ti O O Ti O O Ti O O Ti O O Ti O O Ti O O Ti O O Ti O O Ti O O Ti O O Ti O O Ti O O Ti O O Ti O O Ti O O Ti O O Ti O O Ti O O Ti O O Ti O O Ti O O Ti O O Ti O O Ti O O Ti O O Ti O O Ti O O Ti O Sc Ni Sb Sc Ni Sb Sc Ni Sb Sc Ni Sb Sc Ni Sb Sc Ni Sb Sc Ni Sb Sc Ni Sb Sc Ni Sb Sc Ni Sb Sc Ni Sb Sc Ni Sb Sc Ni Sb Sc Ni Sb Sc Ni Sb Sc Ni Sb Sc Ni Sb Sc Ni Sb Sc Ni Sb Sc Ni Sb Sc Ni Sb Sc Ni Sb Sc Ni Sb Sc Ni Sb Sc Ni Sb Sc Ni Sb Sc Ni Sb Sc Ni Sb Sc Ni Sb Sc Ni Sb Sc Ni Sb Sc Ni Sb Sc Ni Sb", "substrate_atoms": 144, "positions_from_the_learned_potential_A": [[-5.68, -4.17, 7.13], [-5.68, -2.56, 7.99], [-3.79, -2.06, 7.77], [-5.68, -0.61, 8.54], [-3.79, -0.23, 8.56], [-5.68, -3.5, 9.5], [-3.79, -0.62, 10.59], [-5.67, -3.98, 11.39], [-3.79, -3.58, 11.52], [-5.68, -2.1, 12.07], [-3.79, -1.74, 12.22], [-5.68, -5.01, 12.95], [-3.79, -2.07, 14.12], [-3.79, -0.22, 14.86], [-3.79, -4.98, 15.0], [-5.68, -3.5, 15.59], [-3.79, -3.13, 15.74], [-3.79, -1.29, 16.47], [-3.79, -3.47, 17.64], [-3.79, -1.62, 18.37], [-5.68, -1.26, 18.52], [-5.68, -4.9, 19.11], [-3.79, -4.53, 19.25], [-3.79, -2.69, 19.99], [-3.79, -4.87, 21.16], [-3.79, -3.02, 21.89], [-5.68, -2.64, 22.05], [-3.79, -1.17, 22.65], [-5.68, -0.83, 22.68], [-3.8, -4.11, 23.49], [-5.61, -1.1, 24.73], [-3.76, -4.51, 25.46], [-5.68, -4.1, 25.42], [-3.81, -2.74, 26.52], [-5.74, -2.31, 26.05], [-5.62, -1.34, 27.63], [-1.9, -4.17, 7.13], [-1.9, -2.56, 7.99], [-0.0, -2.06, 7.77], [-1.9, -0.61, 8.54], [-0.01, -0.23, 8.56], [-1.89, -3.5, 9.5], [-0.0, -0.62, 10.59], [-1.89, -3.98, 11.39], [-7.57, -3.58, 11.52], [-1.89, -2.1, 12.07], [-0.0, -1.74, 12.22], [-1.89, -5.01, 12.95], [-0.0, -2.07, 14.12], [-0.0, -0.22, 14.86], [-0.0, -4.98, 15.0], [-1.89, -3.5, 15.59], [-0.0, -3.13, 15.74], [-0.0, -1.29, 16.47], [-0.0, -3.47, 17.64], [-0.0, -1.62, 18.37], [-1.89, -1.26, 18.52], [-1.89, -4.9, 19.11], [-0.0, -4.53, 19.25], [-0.0, -2.69, 19.99], [-0.0, -4.87, 21.16], [-0.0, -3.02, 21.89], [-1.89, -2.64, 22.06], [-7.56, -1.18, 22.69], [-1.89, -0.79, 22.76], [-7.57, -4.12, 23.49], [-1.94, -1.22, 24.76], [-0.05, -4.57, 25.36], [-1.9, -4.09, 25.54], [-7.57, -2.67, 26.21], [-1.85, -2.29, 26.45], [-2.03, -0.44, 27.21], [-3.79, -9.29, 7.13], [-3.79, -7.68, 7.99], [-1.89, -7.18, 7.77], [-3.79, -5.73, 8.54], [-1.9, -5.35, 8.56], [-3.79, -8.62, 9.5], [-1.89, -5.74, 10.59], [-3.78, -9.1, 11.39], [-1.89, -8.7, 11.52], [-3.79, -7.22, 12.07], [-1.89, -6.86, 12.22], [-3.79, -10.13, 12.95], [-1.89, -7.19, 14.12], [-1.89, -5.34, 14.86], [-1.89, -10.1, 15.0], [-3.79, -8.62, 15.59], [-1.89, -8.26, 15.74], [-1.89, -6.41, 16.47], [-1.89, -8.59, 17.64], [-1.89, -6.74, 18.37], [-3.79, -6.38, 18.52], [-3.79, -10.02, 19.11], [-1.89, -9.65, 19.25], [-1.89, -7.81, 19.99], [-1.89, -9.99, 21.16], [-1.89, -8.14, 21.89], [-3.79, -7.82, 22.09], [-1.9, -6.29, 22.52], [-3.78, -5.91, 22.73], [-1.89, -9.24, 23.57], [-3.58, -6.32, 24.67], [-1.92, -9.72, 25.43], [-3.8, -9.24, 25.62], [-1.9, -7.91, 26.62], [-3.77, -7.3, 26.25], [-3.96, -5.53, 27.01], [-0.0, -9.29, 7.13], [-0.0, -7.68, 7.99], [-5.68, -7.18, 7.77], [-0.0, -5.73, 8.54], [-5.69, -5.35, 8.56], [-0.0, -8.62, 9.5], [-5.68, -5.74, 10.59], [-7.57, -9.1, 11.39], [-5.68, -8.7, 11.52], [-0.0, -7.22, 12.07], [-5.68, -6.86, 12.22], [-0.0, -10.13, 12.95], [-5.68, -7.19, 14.12], [-5.68, -5.34, 14.86], [-5.68, -10.1, 15.0], [-0.0, -8.62, 15.59], [-5.68, -8.26, 15.74], [-5.68, -6.41, 16.47], [-5.68, -8.59, 17.64], [-5.68, -6.74, 18.37], [-0.0, -6.38, 18.52], [-0.0, -10.02, 19.11], [-5.68, -9.65, 19.25], [-5.68, -7.81, 19.99], [-5.68, -9.99, 21.16], [-5.68, -8.14, 21.89], [-7.57, -7.82, 22.07], [-5.67, -6.32, 22.67], [-0.01, -5.95, 22.74], [-5.7, -9.2, 23.49], [-0.19, -6.34, 24.65], [-5.67, -9.43, 25.25], [-7.55, -9.33, 25.65], [-5.66, -7.67, 25.99], [-7.54, -7.44, 26.38], [-7.39, -5.62, 26.96], [-4.23, -2.33, 50.27], [-1.66, -1.51, 50.16], [-6.79, -0.65, 50.47], [-0.46, -2.31, 48.2], [-5.51, -1.46, 48.16], [-3.01, -0.62, 48.18], [-4.26, -2.31, 46.04], [-1.73, -1.46, 46.04], [-6.79, -0.62, 46.04], [-0.47, -2.3, 43.91], [-5.52, -1.45, 43.91], [-5.52, -4.04, 43.91], [-1.73, -9.13, 41.76], [-1.73, -1.45, 41.75], [-6.79, -0.62, 41.76], [-0.47, -2.3, 39.6], [-5.52, -1.45, 39.6], [-5.52, -4.04, 39.6], [-4.26, -2.3, 37.45], [-1.73, -1.45, 37.45], [-6.79, -0.62, 37.45], [-0.47, -2.3, 35.3], [-5.52, -1.45, 35.3], [-5.52, -4.04, 35.3], [-4.24, -2.3, 33.14], [-1.74, -1.46, 33.17], [-6.79, -0.64, 33.17], [-0.49, -2.34, 31.07], [-5.5, -1.46, 31.02], [-5.51, -4.03, 30.96], [-4.19, -2.31, 28.72], [-1.67, -1.42, 28.88], [-6.93, -0.47, 29.13], [-6.76, -5.75, 50.27], [-4.19, -4.93, 50.16], [-1.74, -4.07, 50.47], [-2.99, -5.72, 48.2], [-0.46, -4.87, 48.16], [-5.54, -4.03, 48.18], [-6.78, -5.72, 46.04], [-4.25, -4.87, 46.04], [-1.74, -4.04, 46.04], [-3.0, -5.72, 43.91], [-0.47, -4.86, 43.91], [-0.48, -7.45, 43.91], [-4.26, -2.3, 41.76], [-4.26, -4.86, 41.75], [-1.74, -4.04, 41.76], [-3.0, -5.72, 39.6], [-0.47, -4.86, 39.6], [-0.48, -7.45, 39.6], [-6.78, -5.72, 37.45], [-4.26, -4.86, 37.45], [-1.74, -4.04, 37.45], [-3.0, -5.72, 35.3], [-0.47, -4.86, 35.3], [-0.48, -7.45, 35.3], [-6.77, -5.72, 33.14], [-4.26, -4.85, 33.15], [-1.74, -4.05, 33.18], [-3.0, -5.71, 31.01], [-0.44, -4.87, 31.06], [-0.53, -7.47, 31.02], [-6.81, -5.72, 28.84], [-4.24, -4.97, 28.89], [-1.76, -3.99, 28.96], [-1.71, -9.16, 50.27], [-6.71, -8.34, 50.16], [-4.26, -7.48, 50.47], [-5.51, -9.13, 48.2], [-2.99, -8.29, 48.16], [-0.49, -7.45, 48.18], [-1.73, -9.13, 46.04], [-6.78, -8.28, 46.04], [-4.26, -7.45, 46.04], [-5.52, -9.13, 43.91], [-2.99, -8.28, 43.91], [-3.0, -0.62, 43.91], [-6.78, -5.72, 41.76], [-6.78, -8.28, 41.75], [-4.26, -7.45, 41.76], [-5.52, -9.13, 39.6], [-2.99, -8.28, 39.6], [-3.0, -0.62, 39.6], [-1.73, -9.13, 37.45], [-6.78, -8.28, 37.45], [-4.26, -7.45, 37.45], [-5.52, -9.13, 35.3], [-2.99, -8.28, 35.3], [-3.0, -0.62, 35.3], [-1.73, -9.14, 33.17], [-6.78, -8.28, 33.2], [-4.25, -7.43, 33.19], [-5.5, -9.14, 31.15], [-2.98, -8.29, 31.08], [-2.98, -0.59, 30.97], [-1.84, -8.96, 28.51], [-6.95, -8.27, 28.93], [-4.41, -7.61, 29.04]], "relaxed_positions_A": [[-5.68, -4.17, 7.13], [-5.68, -2.56, 7.99], [-3.79, -2.06, 7.77], [-5.68, -0.61, 8.54], [-3.79, -0.23, 8.56], [-5.68, -3.5, 9.5], [-3.79, -0.62, 10.59], [-5.67, -3.98, 11.39], [-3.79, -3.58, 11.52], [-5.68, -2.1, 12.07], [-3.79, -1.74, 12.22], [-5.68, -5.01, 12.95], [-3.79, -2.07, 14.12], [-3.79, -0.22, 14.86], [-3.79, -4.98, 15.0], [-5.68, -3.5, 15.59], [-3.79, -3.13, 15.74], [-3.79, -1.29, 16.47], [-3.79, -3.47, 17.64], [-3.79, -1.62, 18.37], [-5.68, -1.26, 18.52], [-5.68, -4.9, 19.11], [-3.79, -4.53, 19.25], [-3.79, -2.69, 19.99], [-3.79, -4.87, 21.16], [-3.79, -3.02, 21.89], [-5.68, -2.63, 22.03], [-3.79, -1.17, 22.65], [-5.67, -0.83, 22.7], [-3.79, -4.11, 23.49], [-5.62, -1.09, 24.72], [-3.76, -4.5, 25.45], [-5.67, -4.1, 25.43], [-3.8, -2.71, 26.52], [-5.74, -2.31, 26.05], [-5.64, -1.28, 27.59], [-1.9, -4.17, 7.13], [-1.9, -2.56, 7.99], [-0.0, -2.06, 7.77], [-1.9, -0.61, 8.54], [-0.01, -0.23, 8.56], [-1.89, -3.5, 9.5], [-0.0, -0.62, 10.59], [-1.89, -3.98, 11.39], [-7.57, -3.58, 11.52], [-1.89, -2.1, 12.07], [0.0, -1.74, 12.22], [-1.89, -5.01, 12.95], [0.0, -2.07, 14.12], [0.0, -0.22, 14.86], [0.0, -4.98, 15.0], [-1.89, -3.5, 15.59], [0.0, -3.13, 15.74], [0.0, -1.29, 16.47], [0.0, -3.47, 17.64], [0.0, -1.62, 18.37], [-1.89, -1.26, 18.52], [-1.89, -4.9, 19.11], [0.0, -4.53, 19.25], [0.0, -2.69, 19.99], [0.0, -4.87, 21.16], [0.0, -3.02, 21.89], [-1.89, -2.64, 22.05], [-7.56, -1.18, 22.68], [-1.89, -0.79, 22.77], [-7.54, -4.1, 23.49], [-1.94, -1.22, 24.76], [-0.06, -4.56, 25.37], [-1.89, -4.09, 25.56], [-7.57, -2.64, 26.22], [-1.86, -2.27, 26.46], [-2.0, -0.41, 27.2], [-3.79, -9.29, 7.13], [-3.79, -7.68, 7.99], [-1.89, -7.18, 7.77], [-3.79, -5.73, 8.54], [-1.9, -5.35, 8.56], [-3.79, -8.62, 9.5], [-1.89, -5.74, 10.59], [-3.78, -9.1, 11.39], [-1.89, -8.7, 11.52], [-3.79, -7.22, 12.07], [-1.89, -6.86, 12.22], [-3.79, -10.13, 12.95], [-1.89, -7.19, 14.12], [-1.89, -5.34, 14.86], [-1.89, -10.1, 15.0], [-3.79, -8.62, 15.59], [-1.89, -8.26, 15.74], [-1.89, -6.41, 16.47], [-1.89, -8.59, 17.64], [-1.89, -6.74, 18.37], [-3.79, -6.38, 18.52], [-3.79, -10.02, 19.11], [-1.89, -9.65, 19.25], [-1.89, -7.81, 19.99], [-1.89, -9.99, 21.16], [-1.89, -8.14, 21.89], [-3.79, -7.8, 22.06], [-1.9, -6.29, 22.54], [-3.78, -5.92, 22.73], [-1.9, -9.24, 23.57], [-3.58, -6.32, 24.66], [-1.91, -9.74, 25.45], [-3.79, -9.24, 25.65], [-1.9, -7.88, 26.63], [-3.75, -7.31, 26.23], [-3.93, -5.54, 26.98], [-0.0, -9.29, 7.13], [-0.0, -7.68, 7.99], [-5.68, -7.18, 7.77], [-0.0, -5.73, 8.54], [-5.69, -5.35, 8.56], [-0.0, -8.62, 9.5], [-5.68, -5.74, 10.59], [-7.57, -9.1, 11.39], [-5.68, -8.7, 11.52], [0.0, -7.22, 12.07], [-5.68, -6.86, 12.22], [0.0, -10.13, 12.95], [-5.68, -7.19, 14.12], [-5.68, -5.34, 14.86], [-5.68, -10.1, 15.0], [0.0, -8.62, 15.59], [-5.68, -8.26, 15.74], [-5.68, -6.41, 16.47], [-5.68, -8.59, 17.64], [-5.68, -6.74, 18.37], [0.0, -6.38, 18.52], [0.0, -10.02, 19.11], [-5.68, -9.65, 19.25], [-5.68, -7.81, 19.99], [-5.68, -9.99, 21.16], [-5.68, -8.14, 21.89], [-7.57, -7.8, 22.06], [-5.68, -6.33, 22.69], [-0.01, -5.94, 22.76], [-5.68, -9.2, 23.5], [-0.19, -6.32, 24.66], [-5.67, -9.43, 25.27], [-7.55, -9.31, 25.65], [-5.66, -7.68, 26.01], [-7.55, -7.43, 26.38], [-7.39, -5.58, 26.97], [-4.23, -2.33, 50.3], [-1.66, -1.51, 50.19], [-6.79, -0.66, 50.5], [-0.46, -2.31, 48.23], [-5.51, -1.46, 48.19], [-3.01, -0.62, 48.2], [-4.26, -2.31, 46.07], [-1.73, -1.46, 46.06], [-6.79, -0.62, 46.07], [-0.47, -2.31, 43.94], [-5.52, -1.45, 43.93], [-5.52, -4.04, 43.94], [-1.74, -9.13, 41.78], [-1.73, -1.45, 41.78], [-6.79, -0.62, 41.78], [-0.47, -2.31, 39.63], [-5.52, -1.45, 39.63], [-5.52, -4.04, 39.63], [-4.26, -2.31, 37.48], [-1.73, -1.45, 37.48], [-6.79, -0.62, 37.48], [-0.47, -2.31, 35.33], [-5.52, -1.45, 35.33], [-5.52, -4.04, 35.33], [-4.25, -2.3, 33.15], [-1.74, -1.46, 33.18], [-6.79, -0.63, 33.2], [-0.47, -2.32, 31.07], [-5.52, -1.45, 31.01], [-5.51, -4.02, 30.96], [-4.23, -2.27, 28.74], [-1.69, -1.42, 28.86], [-6.92, -0.45, 29.12], [-6.76, -5.75, 50.3], [-4.19, -4.93, 50.19], [-1.74, -4.07, 50.5], [-2.99, -5.72, 48.23], [-0.47, -4.88, 48.19], [-5.54, -4.03, 48.2], [-6.78, -5.72, 46.07], [-4.26, -4.87, 46.06], [-1.74, -4.04, 46.07], [-3.0, -5.72, 43.94], [-0.47, -4.87, 43.93], [-0.48, -7.45, 43.94], [-4.26, -2.31, 41.78], [-4.26, -4.87, 41.78], [-1.74, -4.04, 41.78], [-3.0, -5.72, 39.63], [-0.47, -4.87, 39.63], [-0.48, -7.45, 39.63], [-6.78, -5.72, 37.48], [-4.26, -4.87, 37.48], [-1.74, -4.04, 37.48], [-3.0, -5.72, 35.33], [-0.47, -4.87, 35.33], [-0.48, -7.45, 35.33], [-6.78, -5.72, 33.16], [-4.27, -4.86, 33.17], [-1.74, -4.04, 33.2], [-3.0, -5.71, 31.03], [-0.46, -4.87, 31.07], [-0.52, -7.47, 31.03], [-6.83, -5.72, 28.85], [-4.22, -4.94, 28.89], [-1.78, -3.97, 28.98], [-1.71, -9.16, 50.3], [-6.71, -8.34, 50.19], [-4.26, -7.48, 50.5], [-5.51, -9.14, 48.23], [-2.99, -8.29, 48.19], [-0.49, -7.45, 48.2], [-1.73, -9.13, 46.07], [-6.78, -8.28, 46.06], [-4.26, -7.45, 46.07], [-5.52, -9.13, 43.94], [-2.99, -8.28, 43.93], [-3.0, -0.62, 43.94], [-6.78, -5.72, 41.78], [-6.78, -8.28, 41.78], [-4.26, -7.45, 41.78], [-5.52, -9.13, 39.63], [-2.99, -8.28, 39.63], [-3.0, -0.62, 39.63], [-1.74, -9.13, 37.48], [-6.78, -8.28, 37.48], [-4.26, -7.45, 37.48], [-5.52, -9.13, 35.33], [-2.99, -8.28, 35.33], [-3.0, -0.62, 35.33], [-1.74, -9.13, 33.18], [-6.79, -8.28, 33.21], [-4.25, -7.44, 33.2], [-5.51, -9.14, 31.14], [-3.0, -8.29, 31.07], [-2.98, -0.6, 30.98], [-1.82, -8.94, 28.53], [-6.94, -8.25, 28.91], [-4.41, -7.55, 29.05]], "largest_force_eV_per_A": 0.018}, "notes_on_the_results": {"warnings": ["The slab of TiO₂ carries a field, by which its levels are put 0.20 eV lower at the interface than in its middle. The values are less sure for that.", "In r²SCAN's narrower gaps the two crystals' bands overlap, so charge that passes between them may make the offsets too small.", "The crystals have begun to react or mix, and the values include that. These atoms have lost at least half of their shortest bonds to their own crystal, and are bonded to the other: 1 O of TiO₂ (from Ti to Sc)."]}, "run_times": ["structure search with the learned potential PET-MAD and D3 (243 atoms): 567 s on 16 vCPUs (AMD EPYC).", "r²SCAN+rVV10 potentials and edges of a bulk crystal in our DFT code, 2 runs (3 to 6 atoms): 5 to 7 s each on 16 vCPUs (AMD EPYC, Intel Xeon).", "HSE06 band edges of a bulk crystal in our DFT code, 2 runs (3 to 6 atoms): 8 to 17 s each on 16 vCPUs (AMD EPYC).", "r²SCAN+rVV10 relaxation of a slab in our DFT code, 3 runs (99 to 243 atoms): 44 to 742 s each on 16 vCPUs (AMD EPYC, Intel Xeon).", "r²SCAN+rVV10 single point of a slab in our DFT code, 3 runs (99 to 243 atoms): 42 to 684 s each on 16 vCPUs (AMD EPYC, Intel Xeon)."]}